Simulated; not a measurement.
{"property": "nucleation of a metal on a surface: a small cluster, flat against heaped", "metal": "Ir", "atoms": 5, "substrate": "bare ZrN(100)", "series": ["Ir clusters on bare ZrN(100), by the number of atoms", "Clusters of 5 atoms on bare ZrN(100), by the metal", "Clusters of 5 Ir atoms, by the substrate"], "slab": "The slab was cut from the bulk crystal, with 4 atomic layers. The lowest 2 are held at the bulk's places. Its cell has 104 atoms. ", "method": "Plane-wave PAW DFT, with a dipole correction, a 3×3 k-mesh and 0.15 eV of Gaussian smearing, from which the energies are extrapolated to none. r²SCAN+rVV10 (cutoff 570 eV) chose the structures. RPBE (510 eV) and PBEsol (510 eV) relaxed those again wherever they give a value, with no wider search. All are on r²SCAN+rVV10's lattice. In the DFT code each final energy had a search for lower electronic states with collinear spins, which doesn't try every magnetic order. There is no spin–orbit, zero-point or thermal term, and no vibrations were calculated. The free atom is in each method's lowest state, which needn't be the real atom's.", "search": "The learned potentials PET-MAD-S v1.6.0 and PET-OMat-S v1.0.0 (with D3) and a third one relaxed 490 random, grown and altered starts, and any that split or came within 4.3 Å of its periodic image was dropped. r²SCAN+rVV10 at 450 eV on a 2×2 k-mesh shifted off Γ began to relax 20 of their low structures, and went on with 5, of which 3 had the full settings. A potential also chose some of the relaxations' steps, but every structure here ends on DFT's own forces (at most 0.06 eV/Å, or 0.08 in the other relaxed methods).", "definitions": "A cluster is heaped if an atom sits on top of others, or stands over 1.2 Å above one and clearly further from the slab, so an upright one counts. Any other is called flat, and can be tilted, puckered or even three-dimensional. Either may be a saddle. One under which a bond of the slab has parted counts apart, as reacted. Reactions, alloying and defects weren't searched for. But for their difference, the energies are of the lower of flat and heaped, and a positive binding is a gain.", "known_errors": "This method missed our own marks against measurements. In r²SCAN+rVV10, dimers' binding on metals had a median error of 47% (0.09 eV; always guessing the measured median gives 34%), too strong in 6 of 14, with the right sign in 10 of 11 changes over 0.1 eV. Lone atoms' binding, nearly all on metals, had a median error of 26% (0.53 eV; always guessing the measured median gives 15%), too strong in 21 of 26, with the right sign in 48 of 62 changes over 0.1 eV. Whether the flat cluster of six is the lower gave the observed wetting in 50 of 59 pairs, and wrongly said 'wets' in 9 and 'does not wet' in 0, while guessing that metals alone are wetted gets 50. No nitride, silica or passivated face was among these. A search of twice the effort from another seed, on 25 random pairs of this sort, ended over 0.1 eV lower for 8 of 129 structures and as much higher for 1 (by at most 1.2 eV, or 11% of that one's binding against free atoms). It found 6 forms that the first hadn't, and missed 3. With a denser mesh (and a metal one layer thicker) or a wider sheet, the binding per atom of 12 clusters of four against free atoms moved by at most 0.09 eV (2%). Heaped less flat moved by at most 0.11 eV (10% of its mean size), but for one case whose new search missed the lowest heap, by 2.0 eV.", "doubts": ["Some of these results are doubtful; see the notes after them."], "note": "Its flat form's atoms differ in height by 1.0 Å, so that form isn't a level layer.", "energies_eV": {"heaped less flat, for the whole cluster (positive if flat is lower)": {"r²SCAN+rVV10": -1.41, "RPBE": -1.3, "PBEsol": -1.75}, "binding per atom, against lone adatoms": {"r²SCAN+rVV10": 0.72, "RPBE": 0.7, "PBEsol": 0.93}, "binding of the last atom, against a lone adatom": {"r²SCAN+rVV10": 0.87, "RPBE": 0.72, "PBEsol": 1.23}, "energy per atom over the bulk metal": {"r²SCAN+rVV10": 1.12, "RPBE": 1.0, "PBEsol": 1.26}, "binding per atom, against free atoms": {"r²SCAN+rVV10": 6.46, "RPBE": 5.53, "PBEsol": 7.11}, "binding against two clusters, of 3 and 2 atoms": {"r²SCAN+rVV10": 1.63, "RPBE": 1.24, "PBEsol": 1.84}}, "agreement_on_the_sign": {"heaped less flat, for the whole cluster (positive if flat is lower)": "all 3 methods agree", "binding per atom, against lone adatoms": "all 3 methods agree"}, "structures_in_r²SCAN+rVV10": {"surface_cell_ang": [[11.67, 0.0], [0.0, 11.67]], "flat": {"shape": "three-dimensional", "raised_atoms": 0, "distances_between_neighbours_ang": [2.49, 2.5, 2.51, 2.79, 2.83, 2.84], "each_atom's_nearest_in_the_slab_ang": ["N 2.00", "N 1.97", "Zr 2.77", "N 1.96", "Zr 2.55, Zr 2.68"], "heights_over_the_clean_slab's_highest_atom_but_H_ang": [1.74, 1.67, 2.62, 1.68, 2.31], "largest_move_of_a_slab_atom_but_H_ang": 0.4, "bader_charge_e": -3.19, "atoms'_Hirshfeld_moments_muB": [0.0, 0.0, 0.0, 0.0, 0.0], "moment_of_the_cell_muB": 0.0, "work_function_eV": 4.35, "binding_within_the_cluster_lifted_off_and_frozen_eV": 14.11, "binding_of_that_frozen_cluster_to_the_slab_eV": 16.78, "distance_to_its_periodic_image_ang": 7.3, "atoms_from_its_middle_ang": ["Ir 0.72 -2.17 -0.26", "Ir 2.33 0.11 -0.33", "Ir 0.06 0.45 0.62", "Ir -1.82 -0.92 -0.32", "Ir -1.29 2.53 0.30"], "nearest_slab_atoms_ang": ["N -1.99 -0.80 -2.27", "N 2.61 0.06 -2.28", "N 0.75 -2.67 -2.20", "Zr -2.36 1.46 -1.75", "Zr 0.30 -0.29 -2.04", "Zr -0.61 4.02 -1.83", "Zr -1.50 -3.09 -1.92", "Zr 2.12 2.33 -1.99", "Zr 3.01 -2.19 -1.92", "Zr -4.17 -1.27 -1.98", "N -0.07 1.87 -2.29", "Zr 4.78 0.53 -1.99", "N -2.90 3.69 -2.11", "Zr 1.19 -4.87 -2.00"]}, "heaped": {"shape": "three-dimensional", "raised_atoms": 1, "distances_between_neighbours_ang": [2.6, 2.6, 2.6, 2.6, 2.79, 2.79, 2.79, 2.79], "each_atom's_nearest_in_the_slab_ang": ["N 1.99", "N 1.99", "N 1.99", "N 1.99", "Zr 3.52"], "heights_over_the_clean_slab's_highest_atom_but_H_ang": [1.7, 1.7, 1.7, 1.7, 3.4], "largest_move_of_a_slab_atom_but_H_ang": 0.27, "bader_charge_e": -2.74, "atoms'_Hirshfeld_moments_muB": [0.0, 0.0, 0.0, 0.0, 0.0], "moment_of_the_cell_muB": 0.0, "work_function_eV": 3.79, "binding_within_the_cluster_lifted_off_and_frozen_eV": 15.41, "binding_of_that_frozen_cluster_to_the_slab_eV": 16.89, "distance_to_its_periodic_image_ang": 7.8, "atoms_from_its_middle_ang": ["Ir 0.39 -1.93 -0.34", "Ir 1.93 0.39 -0.34", "Ir -0.39 1.93 -0.34", "Ir -1.93 -0.39 -0.34", "Ir 0.00 0.00 1.36"], "nearest_slab_atoms_ang": ["N 2.30 0.46 -2.30", "N -2.30 -0.46 -2.30", "N 0.46 -2.30 -2.30", "N -0.46 2.30 -2.30", "Zr 0.00 0.00 -2.17", "Zr 2.71 -1.80 -1.96", "Zr -1.80 -2.71 -1.96", "Zr 1.80 2.71 -1.96", "Zr -2.71 1.80 -1.96", "Zr 0.90 -4.47 -2.03", "Zr 4.47 0.90 -2.03", "Zr -4.47 -0.90 -2.03", "Zr -0.90 4.47 -2.03"]}}, "lone_adatom": {"binding_against_the_free_atom_eV": {"r²SCAN+rVV10": 5.75, "RPBE": 4.83, "PBEsol": 6.19}, "in_r²SCAN+rVV10": {"each_atom's_nearest_in_the_slab_ang": ["N 2.02"], "heights_over_the_clean_slab's_highest_atom_but_H_ang": [1.71], "largest_move_of_a_slab_atom_but_H_ang": 0.31, "bader_charge_e": -1.05, "atoms'_Hirshfeld_moments_muB": [0.9], "moment_of_the_cell_muB": 0.9, "work_function_eV": 3.02}}, "free_atom's_unpaired_electrons": {"r²SCAN+rVV10": 3.0, "RPBE": 3.0, "PBEsol": 3.0}, "bulk_metal_cohesive_energy_eV": {"r²SCAN+rVV10": 7.58, "RPBE": 6.53, "PBEsol": 8.38}, "clean_slab_in_r²SCAN+rVV10": {"work_function_eV": 2.29}, "other_runs": "Those of the lone adatom, the clean slab and the other references are in this pair's record of two atoms, and each smaller cluster's in its own.", "notes_on_the_results": {"doubts": ["The program questioned the state or energy of the heaped cluster of 4 in RPBE (density_in_vacuum) and the heaped cluster in RPBE (density_in_vacuum)."]}, "run_times": ["relaxations with a learned potential, and not DFT, 5 runs (109 atoms): 2 to 23 s each on one shared H100.", "search for a cluster's structures on the learned potential PET-MAD-S v1.6.0 (109 atoms): 463 s on 8 vCPUs (AMD EPYC).", "search for a cluster's structures on the learned potential PET-OMat-S v1.0.0 (109 atoms): 424 s on 8 vCPUs (AMD EPYC).", "r²SCAN+rVV10 points of a first look at a cluster, in the DFT code, 9 runs (109 atoms): 164 to 512 s each on 16 vCPUs (AMD EPYC, Intel Xeon).", "r²SCAN+rVV10 points of a first look at a cluster (first steps chosen on PET-MAD-S v1.6.0, corrected to them), in the DFT code, 6 runs (109 atoms): 152 to 750 s each on 16 vCPUs (AMD EPYC, Intel Xeon).", "r²SCAN+rVV10 points of a first look at a cluster (first steps chosen on PET-OMat-S v1.0.0, corrected to them), in the DFT code, 5 runs (109 atoms): 163 to 279 s each on 16 vCPUs (AMD EPYC, Intel Xeon).", "r²SCAN+rVV10 points that relax a cluster, in the DFT code (109 atoms): 541 s on 16 vCPUs (AMD EPYC).", "r²SCAN+rVV10 points that relax a cluster (first steps chosen on PET-OMat-S v1.0.0, corrected to them), in the DFT code (109 atoms): 1,060 s on 16 vCPUs (AMD EPYC).", "r²SCAN+rVV10 points that relax a cluster (first steps chosen on PET-MAD-S v1.6.0, corrected to them), in the DFT code (109 atoms): 872 s on 16 vCPUs (Intel Xeon).", "r²SCAN+rVV10 points that relax a cluster, with the search for lower states, in the DFT code, 2 runs (109 atoms): 1,678 to 1,720 s each on 32 vCPUs (AMD EPYC, Intel Xeon).", "r²SCAN+rVV10 points that relax a cluster, with the search for lower states (first steps chosen on PET-MAD-S v1.6.0, corrected to them), in the DFT code (109 atoms): 1,044 s on 32 vCPUs (AMD EPYC).", "RPBE points that relax a cluster, with the search for lower states, in the DFT code (109 atoms): 794 s on 32 vCPUs (Intel Xeon).", "PBEsol points that relax a cluster, with the search for lower states, in the DFT code (109 atoms): 316 s on 32 vCPUs (AMD EPYC).", "r²SCAN+rVV10 single points of a cluster lifted off its slab, with the search for lower states, in the DFT code, 2 runs (5 atoms): 589 to 795 s each on 8 vCPUs (AMD EPYC, Intel Xeon).", "RPBE points that relax a cluster, with the search for lower states (first steps chosen on PET-MAD-S v1.6.0, corrected to them), in the DFT code (109 atoms): 302 s on 32 vCPUs (AMD EPYC).", "PBEsol points that relax a cluster, with the search for lower states (first steps chosen on PET-MAD-S v1.6.0, corrected to them), in the DFT code (109 atoms): 349 s on 32 vCPUs (Intel Xeon)."]}